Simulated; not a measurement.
{"material": "Fm-3m LuS(100) on Fm-3m MnS(100)", "family": "metals on semiconductors and insulators", "design": {"substrate": "MnS", "film": "LuS", "fit": 1}, "method": "One abrupt interface between two stoichiometric slabs in vacuum, at 0 K, with the film strained to the substrate. Indices are on the axes of each space group's standard setting. Each crystal was relaxed beforehand in r²SCAN+rVV10 in VASP. The learned potential PET-MAD ranked its faces and endings, and with D3 chose the arrangement, and but for magnetic metals and some other magnets set the film's thinning and inner displacements and each slab's far face, which DFT holds as they are. r²SCAN+rVV10 in our DFT code (PAW, 480 eV, dipole correction) relaxed up to 6 Å on each side of the interface, and the same atoms of each slab alone, for up to three pairs of endings. The values are those of the pair with the highest work of separation less the cost of its two cuts, which is the potential's less what the bare slabs gain in DFT. Band edges are those of the unstrained bulk crystals in HSE06, plus any spin–orbit shift from r²SCAN in VASP, lined up by the atoms' potentials in each slab's middle, and followed to the interface along any field there.", "check_against_measurements": {"summary": "The barriers were compared with published measurements on 249 pairs, whatever face was measured and with a pair's two barriers related by its measured gap, and were 0.45 eV off for electrons and 0.53 for holes (root mean square), with the largest misses on wide gaps. Their differences between two substrates under one metal beat predicting none, though for electrons only narrowly without the gaps of over 5 eV, but those between two metals on one substrate didn't: they were 0.44 eV off against 0.38, though 70% of those measured at 0.2 eV or more had the right sign. The works were compared with those of 62 pairs, mostly from liquid drops on ceramics or glass and then raised by 28% (the median by which the solid metals' calculated surface energies exceed their liquids' measured surface tensions), and were 0.76 J/m² too high on average, most of all on nitrides, SiC and diamond, and their differences were worse than predicting none (1.04 against 0.54 J/m²). The dipole is unchecked. Where two metals' barriers were calculated to differ by 0.65 eV or more, the measured difference was typically a third of that, so a ranking of metals is the calculation's, and may not hold in real contacts. The 25 electron barriers that were calculated at 0.6 eV or less, with 1.5 eV or more for holes, were 0.5 eV too low on average. About a fifth of the library was added after this comparison: most of its magnets, ordered alloys and semimetals, every crystal of over 24 atoms, and those with Pr, Nd or a noble gas. Eleven electron barriers with those metals, seven of them Cr's, were then 0.77 eV off, or 0.43 without Cr on BN, which was 2.2 eV too low. Three more were stopped unfinished.", "properties": {"electron barrier": {"bar": "missed, with an error in a change of substrate of 0.63 eV, against a bar of 0.40 and 1.31 for predicting no change", "least_change_taken_as_resolved": "0.65 eV"}, "hole barrier": {"bar": "missed, with an error in a change of substrate of 0.80 eV, against a bar of 0.40 and 1.71 for predicting no change", "least_change_taken_as_resolved": "0.8 eV"}}, "failed": {"a barrier's change between two metals on one substrate": "an error of 0.44 eV, against a bar of 0.40 and 0.38 for predicting no change", "work of separation": "an error in a change of 1.04 J/m², against a bar of 0.45 and 0.54 for predicting no change"}}, "known_limit": "Against measurements of liquid metals on crystals with a gap, this method's works of separation did worse than predicting no change. They are those of ideal, clean faces, and can be many times the measured ones, above all on diamond, SiC and nitrides. Where our DFT code holds a lanthanide's 4f shell in the core, it uses pslibrary's PAW files with an added f projector. That projector was set by agreement with VASP, so a repeat in VASP isn't wholly independent. Our DFT code often warns that a k-mesh, which is shifted off Γ, lacks the crystal's symmetry. For 107 bulk crystals with that warning, the HSE06 gaps were within 0.1 eV of VASP's. Its effect on the slabs is untested.", "warnings": ["HSE06 can miss a magnet's gap by over 1 eV. It makes those of iron(III)'s and chromium(III)'s oxides too wide, and those of manganese(II)'s compounds too narrow.", "The 4f electrons of Lu are held in the core, as for a trivalent atom, by pslibrary's PAW files with an added f projector that was set by agreement with VASP.", "Nothing tests how far the two crystals would react in time, or whether this interface could be grown. Other faces, endings or oxygen contents can give very different values."], "caution": "Some of these results are doubtful; see the notes after them.", "substrate": {"formula": "MnS", "space_group": "Fm-3m", "lattice_lengths_A": [5.145, 5.145, 5.145], "face": "(100)", "cells_in_the_ending": 1, "outer_planes_before_relaxing": "Mn₂S₂, Mn₂S₂ at 2.6 Å", "on_the_relaxed_bare_face": "each element's outermost atom lies at a depth of 0.0 Å for S and 0.2 Å for Mn", "space_group_note": "The group is that without the spins. The cell was relaxed in a magnetic order of lower symmetry.", "hse06_gap_eV": 2.82, "r2scan_rvv10_gap_without_spin_orbit_coupling_eV": 1.64, "spin_orbit_coupling_included": false, "bare_ionisation_energy_eV": 5.33, "bare_electron_affinity_eV": 2.51}, "film": {"formula": "LuS", "space_group": "Fm-3m", "lattice_lengths_A": [5.339, 5.339, 5.339], "face": "(100)", "cells_in_the_ending": 1, "outer_planes_before_relaxing": "LuS, LuS at 2.7 Å", "on_the_relaxed_bare_face": "each element's outermost atom lies at a depth of 0.0 Å for S and 0.5 Å for Lu", "note": "The lattice lengths are the unstrained crystal's, and the bare levels the strained film's.", "bare_work_function_eV": 2.69}, "fit": "2 cells of LuS(100) on 1 of MnS(100), with [011] along [011], in 26.5 Å² and 48 atoms; the film is strained by −3.4% and −3.8% in the plane and +0.4% along its normal", "values": {"electron_barrier_eV": 0.63, "hole_barrier_eV": 2.19, "work_of_separation_J_per_m2": 1.35, "shortest_distance_across_A": 2.66, "interface_dipole_eV": -0.45}, "standard_errors": {"electron_barrier_eV": 0.2, "hole_barrier_eV": 0.2, "interface_dipole_eV": 0.2}, "definitions": {"electron_barrier_eV": "The substrate's conduction edge less the Fermi level.", "hole_barrier_eV": "The Fermi level less the substrate's valence edge.", "work_of_separation_J_per_m2": "The energy to part the interface into two relaxed slabs, with the film still strained.", "shortest_distance_across_A": "The shortest distance between an atom of the substrate and one of the film.", "interface_dipole_eV": "How far joining raises the film's levels against the substrate's, from where a common vacuum level puts them.", "standard_errors": "Rough allowances for tied endings, a field in a slab, charge in r²SCAN's bands or a semimetal's gap on the k-mesh. They aren't statistical, and leave out the method's own error."}, "search": ["the learned potential PET-MAD, with D3's dispersion, relaxed 32 placings, and has a work of separation of 1.49 J/m² for this one", "MnS ends, before relaxing and in one cell of its face, in Mn₂S₂, Mn₂S₂ at 2.6 Å", "LuS ends, before relaxing and in one cell of its face, in LuS, LuS at 2.7 Å", "the potential has no spin, and was given Mg in place of Mn"], "other_endings": [], "bonding": "shortest distance across 2.66 Å (S–Mn, the film's atom first); contacts within 1.17 times their covalent radii and 0.7 Å of both atoms' shortest: S–Mn 7.6 per nm² at 2.66 Å, Lu–S 7.6 per nm² at 2.75 Å", "magnetism": ["bulk MnS is antiferromagnetic, with 4.3 µB on Mn, which came lowest from 3 collinear starts in VASP's r²SCAN before it was relaxed, by 76 meV for each magnetic atom; longer and non-collinear orders weren't tried, and the real crystal's may differ", "in our DFT code's spheres, which differ from VASP's, its magnetic atoms nearest the interface have 4.2 µB on Mn, against 4.3 µB on Mn at the bare face; inside the slab they have 4.3 µB on Mn", "MnS's cells are counted as magnetic ones, and its slab's moments needn't cancel", "with spins started as in the bulk, the joined cell has 0.0 µB, and its parts 0.0"], "moments_of_the_structures_atoms_bohr_magnetons": [4.29, 0.03, -4.29, -0.03, 4.3, -0.01, -4.3, 0.01, 4.28, 0.0, -4.28, -0.0, 4.28, 0.0, -4.28, -0.0, 4.28, 0.0, -4.28, -0.0, 4.29, 0.0, -4.29, -0.0, 4.24, -0.02, -4.24, 0.02, 0.0, -0.0, 0.0, 0.0, 0.0, -0.0, -0.0, 0.0, 0.0, -0.02, -0.0, 0.0, -0.0, -0.0, -0.0, 0.0, 0.0, -0.0, -0.0, 0.02], "structure": {"cell_A": [[3.646, 0.0, 0.0], [0.0, 7.261, 0.0], [0.0, 0.0, 43.2]], "symbols": "Mn S Mn S Mn S Mn S Mn S Mn S Mn S Mn S Mn S Mn S Mn S Mn S Mn S Mn S Lu S Lu S Lu S Lu S Lu S Lu S Lu S Lu S Lu S Lu S", "substrate_atoms": 28, "positions_from_the_learned_potential_A": [[3.64, 3.57, 7.11], [1.82, 5.38, 6.92], [3.64, 7.2, 7.11], [1.82, 1.75, 6.92], [1.82, 5.38, 9.54], [3.65, 7.2, 9.62], [1.82, 1.75, 9.54], [3.65, 3.57, 9.62], [0.0, 7.2, 12.2], [1.82, 1.75, 12.2], [0.0, 3.57, 12.2], [1.82, 5.38, 12.2], [1.82, 1.77, 14.77], [0.0, 3.58, 14.77], [1.82, 5.4, 14.77], [0.0, 7.21, 14.77], [0.0, 3.6, 17.34], [1.82, 5.41, 17.34], [-0.0, 7.23, 17.34], [1.82, 1.78, 17.34], [1.82, 5.41, 19.89], [0.0, 7.23, 19.98], [1.83, 1.78, 19.89], [0.0, 3.6, 19.98], [0.0, 7.23, 22.5], [1.82, 1.78, 22.61], [0.0, 3.6, 22.5], [1.82, 5.41, 22.61], [1.83, 5.42, 35.88], [0.01, 3.61, 36.28], [0.01, 3.61, 33.39], [1.83, 5.43, 33.31], [1.83, 5.43, 30.67], [0.01, 3.61, 30.67], [0.01, 3.61, 27.98], [1.83, 5.43, 28.0], [1.83, 5.42, 25.36], [0.01, 3.61, 25.22], [1.83, 1.79, 35.88], [0.01, 7.24, 36.28], [0.01, 7.24, 33.39], [1.83, 1.8, 33.31], [1.83, 1.8, 30.67], [0.01, 7.24, 30.67], [0.01, 7.24, 27.98], [1.83, 1.79, 28.0], [1.83, 1.79, 25.36], [0.01, 7.24, 25.22]], "relaxed_positions_A": [[3.64, 3.57, 7.11], [1.82, 5.38, 6.92], [3.64, 7.2, 7.11], [1.82, 1.75, 6.92], [1.82, 5.38, 9.54], [3.65, 7.2, 9.62], [1.82, 1.75, 9.54], [3.65, 3.57, 9.62], [0.0, 7.2, 12.2], [1.82, 1.75, 12.2], [0.0, 3.57, 12.2], [1.82, 5.38, 12.2], [1.82, 1.77, 14.77], [0.0, 3.58, 14.77], [1.82, 5.4, 14.77], [0.0, 7.21, 14.77], [0.0, 3.6, 17.34], [1.82, 5.41, 17.34], [0.0, 7.23, 17.34], [1.82, 1.78, 17.34], [1.82, 5.41, 19.93], [0.0, 7.23, 19.96], [1.82, 1.78, 19.93], [0.0, 3.6, 19.96], [0.0, 7.24, 22.51], [1.83, 1.79, 22.58], [0.0, 3.61, 22.51], [1.83, 5.42, 22.58], [1.83, 5.42, 35.84], [0.01, 3.61, 36.24], [0.01, 3.61, 33.36], [1.83, 5.42, 33.27], [1.83, 5.42, 30.63], [0.01, 3.61, 30.63], [0.01, 3.61, 27.92], [1.83, 5.42, 27.99], [1.83, 5.42, 25.33], [0.01, 3.6, 25.17], [1.83, 1.79, 35.84], [0.01, 7.24, 36.24], [0.01, 7.24, 33.36], [1.83, 1.79, 33.27], [1.83, 1.79, 30.63], [0.01, 7.24, 30.63], [0.01, 7.24, 27.92], [1.83, 1.79, 27.99], [1.83, 1.79, 25.33], [0.01, 7.24, 25.17]], "largest_force_eV_per_A": 0.061}, "notes_on_the_results": {"warnings": ["The Fermi level has reached r²SCAN's own conduction band, whose carriers hold it back, so the barriers are less sure. The edges are read just behind the relaxed atoms."]}, "run_times": ["structure search with the learned potential PET-MAD and D3 (48 atoms): 84 s on 16 vCPUs (AMD EPYC).", "r²SCAN+rVV10 potentials and edges of a bulk crystal in our DFT code (4 atoms): 8 s on 16 vCPUs (AMD EPYC).", "HSE06 band edges of a bulk crystal in our DFT code (4 atoms): 10 s on 16 vCPUs (Intel Xeon).", "r²SCAN+rVV10 relaxation of a slab in our DFT code, 2 runs (20 to 48 atoms): 44 to 663 s each on 16 vCPUs (AMD EPYC, Intel Xeon).", "r²SCAN+rVV10 single point of a slab in our DFT code, 2 runs (20 to 48 atoms): 44 to 1,076 s each on 16 vCPUs (Intel Xeon).", "r²SCAN+rVV10 relaxation of a slab in our DFT code (28 atoms): 75 s on 16 vCPUs (Intel Xeon).", "r²SCAN+rVV10 single point of a slab in our DFT code (28 atoms): 151 s on 16 vCPUs (Intel Xeon)."]}